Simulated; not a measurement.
{"reaction": "Hf(CH3)2Cp2 + Si(OH)(NH2)3 → Hf(OSi(NH2)3)(CH3)Cp2 + CH4", "site": "Si(OH)(NH2)3 stands for a silanol on nitride. The surface is silicon nitride.", "what": "Exchange. It breaks Hf–C and H–O, and makes Hf–O and H–C.", "abbreviations": {"Cp": "cyclopentadienyl, C5H5"}, "about": "In area-selective deposition, unwanted growth often starts at a few sites or flaws of the surface that should stay bare. This is one first reaction at such a site, of a precursor, a fragment of one, an inhibitor, a co-reactant or a by-product. The second reactant is a small molecule that stands for one site of a surface, and its other groups only cap the bonds that would go on into the solid. It's free in the gas, so it lacks the solid's stiffness, crowding and neighbouring sites, and a cap that bends round and binds can set a value or a trend. Each molecule is taken as a monomer, though some dimerise, as many of Al's do. The entropies and rates are those of two free molecules, so they don't give a chance of sticking to a surface. The reaction was listed by rule, so the same pair may react faster in another way, and its molecules may never have been made. A complex may be held by a cap, and needn't be the lowest. Formulas show which atoms were joined at the start, and no multiple bonds.", "method": {"program": "PySCF 2.15.1, in Gaussian basis sets with density fitting. Elements beyond Kr have scalar-relativistic core potentials, and lighter ones no relativity.", "search": "The learned potential OrbMol-v2 searched each molecule's shapes, conformers and spins. It sought the path from random guesses with the bonds half made, and by drawing the free molecules together, and followed each saddle down on both sides. Isomers of one complex are taken to interconvert freely.", "structures": "The lowest few forms of each molecule and the lowest path's saddles were relaxed in ωB97X-D3(BJ), in def2-TZVP with def2-SVP on C and H. So were that path's intermediates, and the reactants' complex and the deepest one where the potential binds them by over 34 kJ/mol, in one whole spin. That functional also gave the harmonic vibrations (by finite differences), the dipoles, the Mayer bond orders and the Hirshfeld charges, whose free atoms are spherical, spin-restricted Hartree–Fock ones.", "energies": "Single points on those structures in def2-TZVPD, with no counterpoise correction. ωB97M-V is the main method, and each molecule has the spin that is lowest in it. Open shells are unrestricted, and so is a singlet saddle, pair's complex or molecule with a partly filled d shell, where ωB97X-D3(BJ) finds that lower. Those states were tested for stability only in that functional, from which the others start. The d⁰ molecules of Cr, Ru and Os were tested too, unless a doubt says otherwise, but are taken as open shells only where all four functionals prefer that by 8 kJ/mol or more, since exact exchange favours it. Other singlet molecules are restricted and untested. r²SCAN has no exact exchange, and usually puts barriers too low. Spin–orbit coupling is left out, but for the levels of free O, OH and halogen atoms, which are from separate first-order PBE0 runs in our DFT code.", "thermal_terms": "Ideal gases at 1 bar, of rigid rotors with unscaled harmonic vibrations, each in one conformer. The entropy of modes under about 100 cm⁻¹ is damped by Grimme's formula. All the methods share these terms.", "rates": "Transition-state theory from the free reactants over each saddle, with Eckart's tunnelling. That is in series with their meeting, as hard spheres 5 Å across, and with the products' parting, by detailed balance with such a meeting (or for a single product, with its falling apart at kT/h). They're forward rates, in the limit of high pressure, with any complex in a steady state. An error of 10 kJ/mol changes one eightfold at 300 °C. The shared entropies' error can be tenfold too, and isn't in the spread."}, "known_errors": ["Against measurements on small molecules, ωB97M-V missed three of our five marks. Its reaction enthalpies are off by 7 kJ/mol on average (8%) in 27 cases with no transition metal, which passed, and by 20 (24%) in 14 with one, which missed. Its 16 rates of abstraction are off threefold on average, which passed. Its 12 other rates are off twentyfold, and their changes between like cases by 106%, which missed. The worst are its only two of transition metals: Ti(NMe2)4 with NH3 is ten million times too slow, for no known reason, and Fe(CO)4 with H2, which changes spin, 20,000 times too fast. Its 20 activation energies are off by 7 kJ/mol (42%), which missed. In that order CCSD(T), which lacks that Ti case, is off by 6%, 16%, elevenfold, eightfold and 21%. Four more cases have no calculated rate. Nearly all the rates are of silanes and germanes, and none is of Mo, W, Ru, Rh or Ir, nor of an exchange between centres, a silylation, an addition to an oxo or a transfer of O.", "In 47 random cases with a rate, most of them small, a separate search from other random starts gave one over ten times higher in 1 (2%), by 300,000 times, and over ten times lower in 2.", "DFT refines only the potential's lowest saddle for a stage, unless that fails. ", "No site's model was checked against a measurement on a surface. So a small difference between two sites may be chance."], "molecules": {"Hf(CH3)2Cp2": {"spin": "singlet", "reacting_bonds": ["Hf–C 2.25 Å, order 1.07"], "charges_e": ["Hf +0.53"], "dipole_D": 1.9, "symmetry_number": 2}, "Si(OH)(NH2)3": {"spin": "singlet", "reacting_bonds": ["H–O 0.96 Å, order 0.94"], "dipole_D": 1.44, "symmetry_number": 1}, "Hf(OSi(NH2)3)(CH3)Cp2": {"spin": "singlet", "reacting_bonds": ["Hf–O 1.96 Å, order 0.98"], "charges_e": ["Hf +0.59"], "dipole_D": 0.73, "symmetry_number": 1}, "CH4": {"spin": "singlet", "reacting_bonds": ["H–C 1.10 Å, order 1.00"], "dipole_D": 0.0, "symmetry_number": 12}}, "reaction_enthalpy_at_298_K_kJ_mol": {"ωB97M-V": -192.1, "PW6B95-D3(BJ)": -197.3, "PBE0-D3(BJ)": -188.5, "r²SCAN-D4": -195.6, "range": "8.8 kJ/mol, 5% of their mean size", "signs": "agree"}, "of_which_zero_point_kJ_mol": 1.8, "reaction_entropy_at_298_K_J_mol_K": -54.2, "ωB97M-V_reaction_free_energy_at_1_bar_kJ_mol": {"100 °C": -170.9, "200 °C": -163.9, "300 °C": -156.4, "400 °C": -148.7}, "paths": [{"whole_spin": "singlet", "tries": 224, "path": "The lowest found. A lower one may exist.", "stages": [{"saddle_between": "the reactants' complex and the products' complex, by descents on the potential, whose saddle is like this one", "imaginary_mode_cm-1": "648i", "enthalpy_over_the_free_reactants_at_298_K_kJ_mol": {"ωB97M-V": 9.0, "PW6B95-D3(BJ)": 2.0, "PBE0-D3(BJ)": 5.0, "r²SCAN-D4": 0.8, "range": "8.2 kJ/mol, of values near zero", "signs": "too near zero to tell"}, "of_which_zero_point_kJ_mol": 2.3, "entropy_at_298_K_J_mol_K": -219.1, "parting": ["Hf–C 2.55 Å, order 0.68", "H–O 1.10 Å, order 0.52"], "forming": ["Hf–O 2.25 Å, order 0.43", "H–C 1.51 Å, order 0.34"], "other_bonds_between_the_two": ["Hf–H 2.17 Å, order 0.16"], "charge_on_the_first_reactants_atoms_e": 0.02, "structure_Å": "Hf 0.00 0.00 0.00; C 0.52 -1.74 1.42; H 0.10 -1.60 2.43; H 1.61 -1.90 1.56; H 0.11 -2.69 1.04; C -2.06 1.31 -0.74; H -1.46 1.82 -1.51; H -2.93 0.89 -1.28; H -2.44 2.09 -0.06; C -0.55 -0.68 -2.37; H -1.55 -0.44 -2.75; C -0.19 -1.87 -1.70; H -0.86 -2.69 -1.46; C 1.18 -1.78 -1.36; H 1.76 -2.53 -0.84; C 1.66 -0.53 -1.81; H 2.68 -0.16 -1.70; C 0.58 0.17 -2.42; H 0.62 1.16 -2.87; C 1.06 1.01 2.06; H 1.11 0.40 2.96; C 2.04 1.03 1.03; H 2.96 0.45 1.02; C 1.61 1.96 0.05; H 2.15 2.22 -0.86; C 0.36 2.47 0.44; H -0.23 3.20 -0.10; C 0.01 1.88 1.69; H -0.91 2.05 2.24; N -2.73 -2.88 2.20; H -3.20 -3.37 2.94; H -1.84 -3.30 1.99; Si -2.86 -1.17 2.10; N -2.31 -0.15 3.38; H -2.79 -0.21 4.27; H -1.32 -0.06 3.52; N -4.54 -0.85 2.02; H -5.14 -1.42 1.45; H -4.89 0.09 2.12; O -1.96 -0.77 0.79; H -2.16 0.11 0.17"}]}], "rates": {"°C": [100, 200, 300, 400], "log10_rate_constant_cm3_per_molecule_and_s": {"ωB97M-V": [-19.1, -18.9, -18.7, -18.5], "PW6B95-D3(BJ)": [-18.2, -18.1, -18.0, -18.0], "PBE0-D3(BJ)": [-18.6, -18.4, -18.3, -18.2], "r²SCAN-D4": [-18.0, -18.0, -17.9, -17.9], "range": [1.1, 0.9, 0.8, 0.6]}, "ωB97M-V_log10_chance_per_collision": [-9.6, -9.3, -9.2, -9.0], "ωB97M-V_limited_at_300_°C_by": "a saddle", "ωB97M-V_tunnelling_factor_at_the_highest_saddle": [1.3, 1.2, 1.1, 1.1]}, "run_times": ["search over shapes, conformers and spins, with the learned potential OrbMol-v2, 2 runs (29 to 36 atoms): 193 to 538 s each on 16 vCPUs (AMD EPYC).", "ωB97X-D3(BJ) relaxations and vibrations, and single points in four functionals, in PySCF, 2 runs (12 to 29 atoms): 212 to 4,411 s each on 8 vCPUs (AMD EPYC).", "search over shapes, conformers and spins, with the learned potential OrbMol-v2, 2 runs (5 to 12 atoms): 9 to 25 s each on 4 vCPUs (Intel Xeon).", "ωB97X-D3(BJ) relaxations and vibrations, and single points in four functionals, in PySCF (36 atoms): 6,371 s on 32 vCPUs (Intel Xeon).", "ωB97X-D3(BJ) relaxations and vibrations, and single points in four functionals, in PySCF (5 atoms): 15 s on 4 vCPUs (AMD EPYC).", "search for a reaction's path, with the learned potential OrbMol-v2, 2 runs (41 atoms): 3,094 to 3,482 s each on 16 vCPUs (AMD EPYC).", "ωB97X-D3(BJ) saddle search and vibrations, and single points in four functionals, in PySCF (41 atoms): 8,120 s on 32 vCPUs (AMD EPYC)."]}